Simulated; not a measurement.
{"series": "Paramagnetic pairs with Zn on a site of Ga in zinc-blende GaAs, at the charge -1", "what_changes": "its partner (a small v is a vacancy)", "about": "These values are gathered from the members' own records, and the series may have further members that aren't given here. A pair of members is compared in the methods that have both. The methods disagree on it if two put it in opposite orders, each by more than any stated margin, and it's otherwise too close to tell if one is within that margin. Signs are counted likewise. A percentage is null where the mean size is within the margin. Agreement between methods doesn't show that they're right.", "quantities": [{"quantity": "the principal hyperfine coupling of ⁷⁵As, for the shell and along the axis where it's largest in HSE06, in MHz", "methods_and_checks": ["These are calculated by DFT in VASP, in HSE06, a dielectric-dependent PBE0, r²SCAN and PBEsol, all at HSE06's static structure, with no spin–orbit coupling. Even in the hybrids, a small isotropic part can be off by tens of per cent or more for that reason, as each record's tests on radicals show. Each cell has one k-point. For the same spin density a coupling goes as 1/S. Against measured couplings, HSE06's median error in size was 7% for nuclei other than transition-metal guests' own, which passed our check, and 39% for those, which missed it: d³ and d⁵ ions were too small, and the d⁷ and d⁸ ions of Co, Ni and Cu too large."], "members": [{"member": "Si_As, S = 1/2", "HSE06": 68.4, "DD-PBE0": 61.1, "r²SCAN": 71.9, "PBEsol": 58.5}, {"member": "v_As, S = 1/2", "note": "never the lowest charge", "HSE06": 162.0, "DD-PBE0": 153.0, "r²SCAN": 163.0, "PBEsol": 144.0}], "agreement": {"margin": 1.0, "all methods": {"on_each_member's_sign": {"agree": 2, "disagree": 0}, "on_each_pair's_order": {"agree": 1, "disagree": 0}}, "DD-PBE0 against HSE06": {"on_each_member's_sign": {"agree": 2, "disagree": 0}, "on_each_pair's_order": {"agree": 1, "disagree": 0}, "mean_difference": -8.15, "mean_absolute_difference_as_percent_of_the_mean_size": 7.1, "mean_absolute_difference_in_changes_between_members_as_percent_of_their_mean_size": 1.8}, "r²SCAN against HSE06": {"on_each_member's_sign": {"agree": 2, "disagree": 0}, "on_each_pair's_order": {"agree": 1, "disagree": 0}, "mean_difference": 2.25, "mean_absolute_difference_as_percent_of_the_mean_size": 2.0, "mean_absolute_difference_in_changes_between_members_as_percent_of_their_mean_size": 2.7}, "PBEsol against HSE06": {"on_each_member's_sign": {"agree": 2, "disagree": 0}, "on_each_pair's_order": {"agree": 1, "disagree": 0}, "mean_difference": -14.0, "mean_absolute_difference_as_percent_of_the_mean_size": 12.1, "mean_absolute_difference_in_changes_between_members_as_percent_of_their_mean_size": 8.7}}}, {"quantity": "the principal hyperfine coupling of ⁶⁹Ga, for the shell and along the axis where it's largest in HSE06, in MHz", "methods_and_checks": ["These are calculated by DFT in VASP, in HSE06, a dielectric-dependent PBE0, r²SCAN and PBEsol, all at HSE06's static structure, with no spin–orbit coupling. Even in the hybrids, a small isotropic part can be off by tens of per cent or more for that reason, as each record's tests on radicals show. Each cell has one k-point. For the same spin density a coupling goes as 1/S. Against measured couplings, HSE06's median error in size was 7% for nuclei other than transition-metal guests' own, which passed our check, and 39% for those, which missed it: d³ and d⁵ ions were too small, and the d⁷ and d⁸ ions of Co, Ni and Cu too large."], "members": [{"member": "Si_As, S = 1/2", "note": "In PBEsol this coupling differs between the one k-point and a mesh by 19% of the larger.", "HSE06": 38.2, "DD-PBE0": 36.2, "r²SCAN": 40.1, "PBEsol": 37.1}, {"member": "v_As, S = 1/2", "note": "never the lowest charge", "HSE06": 2342.0, "DD-PBE0": 2128.0, "r²SCAN": 2242.0, "PBEsol": 1937.0}], "agreement": {"margin": 1.0, "all methods": {"on_each_member's_sign": {"agree": 2, "disagree": 0}, "on_each_pair's_order": {"agree": 1, "disagree": 0}}, "DD-PBE0 against HSE06": {"on_each_member's_sign": {"agree": 2, "disagree": 0}, "on_each_pair's_order": {"agree": 1, "disagree": 0}, "mean_difference": -108.0, "mean_absolute_difference_as_percent_of_the_mean_size": 9.1, "mean_absolute_difference_in_changes_between_members_as_percent_of_their_mean_size": 9.2}, "r²SCAN against HSE06": {"on_each_member's_sign": {"agree": 2, "disagree": 0}, "on_each_pair's_order": {"agree": 1, "disagree": 0}, "mean_difference": -49.0, "mean_absolute_difference_as_percent_of_the_mean_size": 4.3, "mean_absolute_difference_in_changes_between_members_as_percent_of_their_mean_size": 4.4}, "PBEsol against HSE06": {"on_each_member's_sign": {"agree": 2, "disagree": 0}, "on_each_pair's_order": {"agree": 1, "disagree": 0}, "mean_difference": -203.0, "mean_absolute_difference_as_percent_of_the_mean_size": 17.1, "mean_absolute_difference_in_changes_between_members_as_percent_of_their_mean_size": 17.5}}}]}